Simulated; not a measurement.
{"material": "Pbcn Rh₂O₃(100) on P-31m PbSb₂O₆(10-12)", "family": "junctions of semiconductors and insulators", "design": {"substrate": "PbSb2O6", "film": "Rh2O3", "fit": 1}, "method": "One abrupt interface between two stoichiometric slabs in vacuum, at 0 K, with the film strained to the substrate. Each crystal was relaxed beforehand in r²SCAN+rVV10 in VASP. The learned potential PET-MAD ranked its faces and endings, and with D3 chose the arrangement, and but for a ferromagnet set the film's thinning and inner displacements and each slab's far face, which DFT holds as they are. r²SCAN+rVV10 in our DFT code (PAW, 480 eV, dipole correction) relaxed up to 6 Å on each side of the interface, and the same atoms of each slab alone, for up to three pairs of endings. The values are those of the pair with the highest work of separation less what its two cuts cost in the potential. Band edges are those of the unstrained bulk crystals in HSE06, plus any spin–orbit shift from r²SCAN in VASP, lined up by the atoms' potentials in each slab's middle, and followed to the interface along any field there.", "check_against_measurements": {"summary": "The valence offsets were compared with published measurements on 103 pairs, whatever face was measured, and the conduction offsets on 40, many of them derived from measured gaps. They were 0.91 and 0.93 eV off (root mean square). Half of the valence offsets were within 0.38 eV, but 19 missed by over 1 eV, and the worst by 3.9 eV. Sorted afterwards, those with a face that is said to be made neutral by a partly filled plane, or with a warning of a field, did no better than predicting no change, and those with a gap of over 6 eV were about 1.2 eV off. The work and the dipole are unchecked. About a fifth of the library was added after this comparison: most of its magnets, ordered alloys and semimetals, every crystal of over 24 atoms, and those with Pr, Nd or a noble gas.", "properties": {"valence offset": {"bar": "missed, with a mean error in a change of 0.92 eV, against a bar of 0.35 and 1.76 for predicting no change", "least_change_taken_as_resolved": "0.95 eV"}, "conduction offset": {"bar": "missed, with a mean error in a change of 0.70 eV, against a bar of 0.35 and 1.42 for predicting no change", "least_change_taken_as_resolved": "0.95 eV"}}}, "warnings": ["Nothing tests whether the two crystals would react, or whether this interface could be grown. Other faces, endings or oxygen contents can give very different values."], "caution": "Some of these results are doubtful; see the notes after them.", "substrate": {"formula": "PbSb2O6", "space_group": "P-31m", "lattice_lengths_A": [5.313, 5.313, 5.35], "face": "(10-12)", "cells_in_the_ending": 1, "outer_planes_before_relaxing": "SbO, O at 0.5 Å, PbO₂ at 1.0 Å, SbO at 1.6 Å", "hse06_gap_eV": 3.21, "spin_orbit_coupling_included": true, "bare_ionisation_energy_eV": 7.38, "bare_electron_affinity_eV": 4.16}, "film": {"formula": "Rh2O3", "space_group": "Pbcn", "lattice_lengths_A": [7.244, 5.177, 5.38], "face": "(100)", "cells_in_the_ending": 1, "outer_planes_before_relaxing": "O₂, Rh₂ at 0.3 Å, O₂ at 1.1 Å, Rh₂ at 1.9 Å", "hse06_gap_eV": 2.56, "spin_orbit_coupling_included": true, "bare_ionisation_energy_eV": 6.04, "bare_electron_affinity_eV": 3.48}, "fit": "2 cells of Rh₂O₃(100) on 1 of PbSb₂O₆(10-12), with [010] along [1-210], in 56.6 Å² and 212 atoms; the film is strained by +2.6% and −1.1% in the plane and −0.4% along its normal", "values": {"valence_offset_eV": 0.87, "conduction_offset_eV": 0.22, "work_of_separation_J_per_m2": 1.54, "shortest_distance_across_A": 2.02, "interface_dipole_eV": -0.47, "alignment": "staggered (type II), with the lower conduction edge in PbSb₂O₆ and the higher valence edge in Rh₂O₃"}, "standard_errors": {}, "definitions": {"valence_offset_eV": "The film's valence edge less the substrate's.", "conduction_offset_eV": "The film's conduction edge less the substrate's.", "work_of_separation_J_per_m2": "The energy to part the interface into two relaxed slabs, with the film still strained.", "shortest_distance_across_A": "The shortest distance between an atom of the substrate and one of the film.", "interface_dipole_eV": "How far joining raises the film's levels against the substrate's, from where a common vacuum level puts them."}, "search": ["the learned potential PET-MAD, with D3's dispersion, relaxed 32 placings, and has a work of separation of 1.58 J/m² for this one", "PbSb₂O₆ ends, before relaxing and in one cell of its face, in SbO, O at 0.5 Å, PbO₂ at 1.0 Å, SbO at 1.6 Å", "Rh₂O₃ ends, before relaxing and in one cell of its face, in O₂, Rh₂ at 0.3 Å, O₂ at 1.1 Å, Rh₂ at 1.9 Å"], "other_endings": [], "bonding": "shortest distance across 2.02 Å (O–Sb, the film's atom first); contacts within 1.17 times their covalent radii and 0.7 Å of both atoms' shortest: O–Sb 1.8 per nm² at 2.02 Å, Rh–O 5.3 per nm² at 2.06–2.11 Å", "structure": {"cell_A": [[5.313, 0.0, 0.0], [0.0, 10.645, 0.0], [0.0, 0.0, 57.6]], "symbols": "O Sb O O Pb O O Sb O O Sb O O Pb O O Sb O O Sb O O Pb O O Sb O O Sb O O Pb O O Sb O O Sb O O Pb O O Sb O O Sb O O Pb O O Sb O O Sb O O Pb O O Sb O O Sb O O Pb O O Sb O O O Rh Rh O O Rh Rh O O O O Rh Rh O O Rh Rh O O O O Rh Rh O O Rh Rh O O O O Rh Rh O O Rh Rh O O O O Rh Rh O O Rh Rh O O O O Rh Rh O O Rh Rh O O O O Rh Rh O O Rh Rh O O O O Rh Rh O O Rh Rh O O O O Rh Rh O O Rh Rh O O O O Rh Rh O O Rh Rh O O O O Rh Rh O O Rh Rh O O O O Rh Rh O O Rh Rh O O O O Rh Rh O O Rh Rh O O O O Rh Rh O O Rh Rh O O", "substrate_atoms": 72, "positions_from_the_learned_potential_A": [[3.21, 9.74, 7.12], [2.95, 7.93, 7.79], [2.01, 6.44, 7.2], [1.05, 0.9, 7.92], [2.6, 4.23, 8.26], [4.58, 7.27, 8.4], [3.68, 1.87, 8.49], [2.65, 0.14, 8.76], [2.05, 8.88, 9.25], [0.67, 3.4, 9.4], [0.03, 1.46, 9.52], [4.32, 10.42, 9.81], [3.61, 4.77, 10.33], [5.3, 8.17, 10.42], [1.68, 0.77, 10.42], [1.01, 5.77, 10.89], [5.31, 4.08, 11.18], [4.68, 2.21, 11.27], [3.29, 7.26, 11.79], [2.64, 5.4, 11.99], [1.64, 3.7, 12.26], [1.01, 8.79, 12.66], [2.66, 1.4, 12.74], [4.31, 4.66, 12.82], [3.66, 9.75, 13.22], [2.66, 8.05, 13.51], [2.02, 6.17, 13.7], [0.64, 0.61, 14.1], [0.0, 9.37, 14.28], [4.31, 7.68, 14.58], [3.66, 2.12, 14.98], [0.0, 5.38, 15.06], [1.65, 8.63, 15.14], [1.01, 3.08, 15.53], [5.31, 1.38, 15.83], [4.67, 10.14, 16.01], [3.3, 4.59, 16.41], [2.66, 2.71, 16.6], [1.65, 1.01, 16.89], [1.01, 6.1, 17.29], [2.66, 9.36, 17.37], [4.31, 1.97, 17.45], [3.66, 7.06, 17.85], [2.66, 5.36, 18.14], [2.02, 3.48, 18.32], [0.64, 8.57, 18.72], [0.0, 6.69, 18.91], [4.31, 4.99, 19.2], [3.66, 10.08, 19.6], [0.0, 2.69, 19.68], [1.65, 5.95, 19.76], [1.01, 0.38, 20.17], [5.31, 9.34, 20.46], [4.64, 7.45, 20.65], [3.25, 1.9, 20.99], [2.67, 0.0, 21.22], [1.66, 8.93, 21.51], [1.06, 3.59, 21.83], [2.58, 6.61, 21.88], [4.34, 9.98, 22.1], [3.69, 4.38, 22.43], [2.66, 2.71, 22.7], [2.0, 0.8, 22.93], [0.33, 6.04, 23.36], [0.03, 4.0, 23.49], [4.34, 2.26, 23.68], [2.88, 6.56, 25.05], [0.14, 0.22, 24.33], [1.65, 3.21, 24.29], [4.82, 8.62, 24.94], [4.77, 6.67, 24.99], [4.71, 4.6, 25.27], [1.65, 5.84, 50.48], [0.58, 8.5, 50.48], [2.36, 4.01, 50.15], [5.19, 6.67, 50.15], [3.52, 7.82, 49.5], [4.03, 5.15, 49.5], [5.08, 8.98, 48.68], [2.47, 6.32, 48.68], [0.56, 7.05, 48.32], [1.67, 4.39, 48.32], [4.32, 4.42, 46.9], [3.23, 7.08, 46.9], [5.09, 6.31, 46.57], [2.46, 8.97, 46.57], [1.36, 5.14, 45.81], [0.88, 7.8, 45.81], [2.45, 6.63, 45.04], [5.1, 3.97, 45.04], [3.22, 8.54, 44.72], [4.33, 5.88, 44.72], [1.67, 5.88, 43.3], [0.57, 8.54, 43.29], [2.44, 3.97, 42.97], [5.11, 6.63, 42.97], [3.53, 7.8, 42.2], [4.02, 5.14, 42.2], [5.11, 8.98, 41.43], [2.45, 6.32, 41.43], [0.57, 7.07, 41.11], [1.67, 4.41, 41.11], [4.33, 4.41, 39.68], [3.23, 7.07, 39.69], [5.11, 6.32, 39.37], [2.45, 8.98, 39.37], [1.37, 5.14, 38.6], [0.87, 7.81, 38.6], [2.45, 6.63, 37.83], [5.1, 3.97, 37.83], [3.22, 8.54, 37.51], [4.33, 5.88, 37.51], [1.67, 5.88, 36.08], [0.57, 8.54, 36.08], [2.44, 3.97, 35.76], [5.11, 6.63, 35.76], [3.53, 7.8, 34.99], [4.02, 5.14, 34.99], [5.11, 8.98, 34.22], [2.45, 6.32, 34.22], [0.57, 7.07, 33.9], [1.67, 4.41, 33.9], [4.33, 4.41, 32.47], [3.23, 7.07, 32.47], [5.11, 6.32, 32.15], [2.45, 8.98, 32.15], [1.37, 5.15, 31.39], [0.88, 7.81, 31.38], [2.45, 6.64, 30.62], [5.1, 3.96, 30.63], [3.22, 8.54, 30.27], [4.33, 5.88, 30.3], [1.66, 5.9, 28.9], [0.54, 8.59, 28.87], [2.45, 3.95, 28.56], [5.08, 6.64, 28.57], [3.52, 7.77, 27.7], [4.02, 5.14, 27.79], [5.15, 8.91, 26.99], [2.4, 6.22, 27.01], [0.58, 7.03, 26.66], [1.68, 4.4, 26.8], [1.65, 0.52, 50.48], [0.58, 3.18, 50.48], [2.36, 9.33, 50.15], [5.19, 1.35, 50.15], [3.52, 2.49, 49.5], [4.03, 10.48, 49.5], [5.08, 3.66, 48.68], [2.47, 0.99, 48.68], [0.56, 1.73, 48.32], [1.67, 9.71, 48.32], [4.32, 9.75, 46.9], [3.23, 1.76, 46.9], [5.09, 0.99, 46.57], [2.46, 3.65, 46.57], [1.36, 10.46, 45.81], [0.88, 2.48, 45.81], [2.45, 1.31, 45.04], [5.1, 9.29, 45.04], [3.22, 3.22, 44.72], [4.33, 0.56, 44.72], [1.67, 0.55, 43.3], [0.57, 3.22, 43.29], [2.44, 9.29, 42.97], [5.11, 1.31, 42.97], [3.53, 2.48, 42.2], [4.02, 10.46, 42.2], [5.11, 3.66, 41.43], [2.45, 0.99, 41.43], [0.57, 1.75, 41.11], [1.67, 9.73, 41.11], [4.33, 9.73, 39.68], [3.23, 1.75, 39.69], [5.11, 1.0, 39.37], [2.45, 3.66, 39.37], [1.37, 10.47, 38.6], [0.87, 2.48, 38.6], [2.45, 1.31, 37.83], [5.1, 9.29, 37.83], [3.22, 3.22, 37.51], [4.33, 0.56, 37.51], [1.67, 0.55, 36.08], [0.57, 3.22, 36.08], [2.44, 9.29, 35.76], [5.11, 1.31, 35.76], [3.53, 2.48, 34.99], [4.02, 10.46, 34.99], [5.11, 3.66, 34.22], [2.45, 0.99, 34.22], [0.57, 1.75, 33.9], [1.67, 9.73, 33.9], [4.33, 9.73, 32.47], [3.23, 1.75, 32.47], [5.11, 1.0, 32.15], [2.45, 3.66, 32.15], [1.36, 10.46, 31.38], [0.88, 2.48, 31.39], [2.46, 1.3, 30.61], [5.09, 9.3, 30.61], [3.24, 3.19, 30.31], [4.33, 0.55, 30.27], [1.68, 0.57, 28.84], [0.55, 3.2, 28.89], [2.45, 9.3, 28.48], [5.09, 1.31, 28.48], [3.52, 2.48, 27.7], [4.03, 10.45, 27.65], [5.18, 3.7, 27.03], [2.37, 0.99, 27.02], [0.57, 1.81, 26.68], [1.63, 9.78, 26.67]], "relaxed_positions_A": [[3.21, 9.74, 7.12], [2.95, 7.93, 7.79], [2.01, 6.44, 7.2], [1.05, 0.9, 7.92], [2.6, 4.23, 8.26], [4.58, 7.27, 8.4], [3.68, 1.87, 8.49], [2.65, 0.14, 8.76], [2.05, 8.88, 9.25], [0.67, 3.4, 9.4], [0.03, 1.46, 9.52], [4.32, 10.42, 9.81], [3.61, 4.77, 10.33], [5.3, 8.17, 10.42], [1.68, 0.77, 10.42], [1.01, 5.77, 10.89], [5.31, 4.08, 11.18], [4.68, 2.21, 11.27], [3.29, 7.26, 11.79], [2.64, 5.4, 11.99], [1.64, 3.7, 12.26], [1.01, 8.79, 12.66], [2.66, 1.4, 12.74], [4.31, 4.66, 12.82], [3.66, 9.75, 13.22], [2.66, 8.05, 13.51], [2.02, 6.17, 13.7], [0.64, 0.61, 14.1], [0.0, 9.37, 14.28], [4.31, 7.68, 14.58], [3.66, 2.12, 14.98], [0.0, 5.38, 15.06], [1.65, 8.63, 15.14], [1.01, 3.08, 15.53], [5.31, 1.38, 15.83], [4.67, 10.14, 16.01], [3.3, 4.59, 16.41], [2.66, 2.71, 16.6], [1.65, 1.01, 16.89], [1.01, 6.1, 17.29], [2.66, 9.36, 17.37], [4.31, 1.97, 17.45], [3.66, 7.06, 17.85], [2.66, 5.36, 18.14], [2.02, 3.48, 18.32], [0.64, 8.57, 18.72], [0.0, 6.69, 18.91], [4.31, 4.99, 19.2], [3.66, 10.08, 19.6], [0.0, 2.69, 19.68], [1.65, 5.95, 19.76], [1.01, 0.37, 20.15], [5.31, 9.34, 20.46], [4.64, 7.46, 20.63], [3.25, 1.9, 20.95], [2.66, 0.0, 21.21], [1.66, 8.93, 21.51], [1.06, 3.58, 21.76], [2.56, 6.62, 21.98], [4.32, 9.97, 22.08], [3.7, 4.38, 22.34], [2.67, 2.72, 22.65], [2.01, 0.82, 22.91], [0.34, 6.05, 23.25], [0.03, 4.02, 23.41], [4.34, 2.3, 23.63], [2.9, 6.58, 24.86], [0.18, 0.27, 24.42], [1.65, 3.24, 24.22], [4.84, 8.65, 24.84], [4.79, 6.7, 24.9], [4.74, 4.64, 25.17], [1.69, 5.86, 50.35], [0.62, 8.52, 50.35], [2.39, 4.03, 50.01], [5.23, 6.69, 50.01], [3.55, 7.84, 49.36], [4.07, 5.17, 49.37], [5.12, 9.0, 48.54], [2.5, 6.34, 48.55], [0.6, 7.07, 48.18], [1.71, 4.41, 48.19], [4.35, 4.44, 46.77], [3.27, 7.1, 46.77], [5.13, 6.33, 46.44], [2.49, 8.99, 46.44], [1.4, 5.16, 45.68], [0.91, 7.82, 45.68], [2.49, 6.65, 44.91], [5.14, 3.99, 44.91], [3.26, 8.56, 44.59], [4.36, 5.9, 44.59], [1.71, 5.89, 43.16], [0.6, 8.56, 43.16], [2.48, 3.99, 42.84], [5.14, 6.65, 42.84], [3.57, 7.82, 42.07], [4.06, 5.16, 42.07], [5.14, 9.0, 41.3], [2.48, 6.34, 41.3], [0.61, 7.09, 40.98], [1.71, 4.43, 40.98], [4.36, 4.43, 39.55], [3.26, 7.09, 39.55], [5.14, 6.34, 39.23], [2.49, 9.0, 39.23], [1.4, 5.16, 38.47], [0.91, 7.83, 38.47], [2.49, 6.65, 37.7], [5.14, 3.99, 37.7], [3.26, 8.56, 37.37], [4.36, 5.9, 37.37], [1.71, 5.89, 35.95], [0.6, 8.56, 35.95], [2.48, 3.99, 35.63], [5.14, 6.65, 35.63], [3.57, 7.82, 34.86], [4.06, 5.16, 34.86], [5.14, 9.0, 34.09], [2.48, 6.34, 34.09], [0.61, 7.09, 33.77], [1.71, 4.43, 33.77], [4.36, 4.43, 32.34], [3.26, 7.09, 32.34], [5.14, 6.34, 32.02], [2.49, 9.0, 32.02], [1.41, 5.17, 31.26], [0.91, 7.83, 31.26], [2.49, 6.66, 30.49], [5.15, 3.98, 30.5], [3.27, 8.56, 30.14], [4.35, 5.89, 30.17], [1.7, 5.91, 28.77], [0.59, 8.61, 28.76], [2.49, 3.97, 28.45], [5.12, 6.66, 28.46], [3.56, 7.8, 27.58], [4.06, 5.16, 27.68], [5.19, 8.92, 26.88], [2.45, 6.24, 26.89], [0.62, 7.05, 26.54], [1.72, 4.44, 26.67], [1.69, 0.54, 50.35], [0.62, 3.19, 50.35], [2.39, 9.35, 50.01], [5.23, 1.37, 50.01], [3.55, 2.51, 49.36], [4.07, 10.49, 49.37], [5.12, 3.68, 48.54], [2.5, 1.01, 48.55], [0.6, 1.75, 48.18], [1.71, 9.73, 48.19], [4.35, 9.76, 46.77], [3.27, 1.78, 46.77], [5.13, 1.01, 46.44], [2.49, 3.67, 46.44], [1.4, 10.48, 45.68], [0.91, 2.5, 45.68], [2.49, 1.33, 44.91], [5.14, 9.31, 44.91], [3.26, 3.24, 44.59], [4.36, 0.58, 44.59], [1.71, 0.57, 43.16], [0.6, 3.24, 43.16], [2.48, 9.31, 42.84], [5.14, 1.33, 42.84], [3.57, 2.5, 42.07], [4.06, 10.48, 42.07], [5.14, 3.68, 41.3], [2.48, 1.01, 41.3], [0.61, 1.77, 40.98], [1.71, 9.75, 40.98], [4.36, 9.75, 39.55], [3.26, 1.77, 39.55], [5.14, 1.02, 39.23], [2.49, 3.68, 39.23], [1.4, 10.48, 38.47], [0.91, 2.5, 38.47], [2.49, 1.33, 37.7], [5.14, 9.31, 37.7], [3.26, 3.24, 37.37], [4.36, 0.58, 37.37], [1.71, 0.57, 35.95], [0.6, 3.24, 35.95], [2.48, 9.31, 35.63], [5.14, 1.33, 35.63], [3.57, 2.5, 34.86], [4.06, 10.48, 34.86], [5.14, 3.68, 34.09], [2.48, 1.01, 34.09], [0.61, 1.77, 33.77], [1.71, 9.75, 33.77], [4.36, 9.75, 32.34], [3.26, 1.77, 32.34], [5.14, 1.02, 32.02], [2.49, 3.68, 32.02], [1.4, 10.49, 31.25], [0.91, 2.5, 31.26], [2.5, 1.33, 30.48], [5.14, 9.32, 30.49], [3.29, 3.21, 30.19], [4.36, 0.57, 30.15], [1.72, 0.58, 28.73], [0.6, 3.2, 28.77], [2.49, 9.31, 28.36], [5.13, 1.33, 28.37], [3.56, 2.49, 27.61], [4.08, 10.45, 27.55], [5.22, 3.72, 26.94], [2.42, 1.0, 26.91], [0.63, 1.85, 26.57], [1.67, 9.8, 26.53]], "largest_force_eV_per_A": 0.089}, "notes_on_the_results": {"warnings": ["The interface has rearranged, moving an atom of O in PbSb₂O₆ by 1.5 Å. The work includes that, and another search could end elsewhere."]}, "run_times": ["structure search with the learned potential PET-MAD and D3 (212 atoms): 774 s on 16 vCPUs (AMD EPYC).", "r²SCAN+rVV10 potentials and edges of a bulk crystal in our DFT code, 2 runs (9 to 20 atoms): 5 to 10 s each on 16 vCPUs (AMD EPYC).", "HSE06 band edges of a bulk crystal in our DFT code (9 atoms): 10 s on 16 vCPUs (AMD EPYC).", "HSE06 band edges of a bulk crystal in our DFT code (20 atoms): 6 s on 60 vCPUs (AMD EPYC).", "r²SCAN+rVV10 relaxation of a slab in our DFT code, 3 runs (72 to 212 atoms): 94 to 1,492 s each on 16 vCPUs (AMD EPYC, Intel Xeon).", "r²SCAN+rVV10 single point of a slab in our DFT code, 3 runs (72 to 212 atoms): 84 to 202 s each on 16 vCPUs (AMD EPYC, Intel Xeon)."]}